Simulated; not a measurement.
{"series": "Wet etching by F⁻, with 4 further water molecules: Si–NHSiH₃, with NH₂ or F on the centre", "what_changes": "the number of F groups on the centre", "about": "These values are gathered from the members' own records, and the series may have further members that aren't given here. A pair of members is compared in the methods that have both. The methods disagree on it if two put it in opposite orders, each by more than any stated margin, and it's otherwise too close to tell if one is within that margin. Signs are counted likewise. A percentage is null where the mean size is within the margin. Agreement between methods doesn't show that they're right.", "quantities": [{"quantity": "the free-energy barrier at 25 °C, in kJ/mol, as the largest rise from the separate reactants, their complex or an intermediate", "methods_and_checks": ["Each cluster is a free molecule, whose name gives the bond that breaks after a dash, or as atoms 1 and 2 of its SMILES, and one step's rate isn't a film's etch rate. The functionals' values are def2-TZVPD single points by PySCF 2.15.1, in SMD water unless another continuum is named, on B3LYP-D4's structures, which a learned potential proposed, and with B3LYP-D4's vibrations. Any CCSD(T) is Psi4 1.11's DLPNO, with MP2's correction to the basis limit and ωB97M-V's solvation. The separate reactants are the cluster alone, and the etchant with its waters, each at 1 mol/L but for water, which is pure. Every method's barrier is along the path whose top is the lowest found by ωB97M-V, though it may start from a minimum beside that path, and every method's highest free energy is on that same path, which needn't be the lowest by the other methods. These calculations missed their check against measurements. ωB97M-V's barriers are 13 kJ/mol (17%) off on average for molecules in water, and order 49 of 53 clearly different pairs rightly, but its differences are about as far off as the measured ones are large. Against films' etch rates it's 27 kJ/mol (30%) off for Si, Ge and their compounds, and 44 (54%) too low for metals' oxides. It orders only 24 of 35 clear pairs of films rightly, and wrongly makes nitride faster than silica in dilute HF, and Ge slower than Si in H₂O₂."], "members": [{"member": "Si(NH₂)₂F–NHSiH₃", "note": "Associative. Its record lists a doubt.", "ωB97M-V": 81.4, "PBE0-D3(BJ)": 85.3, "r²SCAN-D4": 75.3, "LC-ωPBE-D3(BJ)": 88.1}, {"member": "SiF₃–NHSiH₃", "note": "Associative.", "ωB97M-V": 45.8, "PBE0-D3(BJ)": 40.5, "r²SCAN-D4": 34.9, "LC-ωPBE-D3(BJ)": 42.8, "CCSD(T)": 52.5, "ωB97M-V in C-PCM": 41.0}]}, {"quantity": "the path's highest free energy above the separate reactants at 25 °C, in kJ/mol", "methods_and_checks": ["Each cluster is a free molecule, whose name gives the bond that breaks after a dash, or as atoms 1 and 2 of its SMILES, and one step's rate isn't a film's etch rate. The functionals' values are def2-TZVPD single points by PySCF 2.15.1, in SMD water unless another continuum is named, on B3LYP-D4's structures, which a learned potential proposed, and with B3LYP-D4's vibrations. Any CCSD(T) is Psi4 1.11's DLPNO, with MP2's correction to the basis limit and ωB97M-V's solvation. The separate reactants are the cluster alone, and the etchant with its waters, each at 1 mol/L but for water, which is pure. Every method's barrier is along the path whose top is the lowest found by ωB97M-V, though it may start from a minimum beside that path, and every method's highest free energy is on that same path, which needn't be the lowest by the other methods. These calculations missed their check against measurements. ωB97M-V's barriers are 13 kJ/mol (17%) off on average for molecules in water, and order 49 of 53 clearly different pairs rightly, but its differences are about as far off as the measured ones are large. Against films' etch rates it's 27 kJ/mol (30%) off for Si, Ge and their compounds, and 44 (54%) too low for metals' oxides. It orders only 24 of 35 clear pairs of films rightly, and wrongly makes nitride faster than silica in dilute HF, and Ge slower than Si in H₂O₂."], "members": [{"member": "Si(NH₂)₂F–NHSiH₃", "ωB97M-V": 81.4, "PBE0-D3(BJ)": 82.3, "r²SCAN-D4": 75.3, "LC-ωPBE-D3(BJ)": 87.0, "ωB97M-V in C-PCM": 82.9}, {"member": "SiF₃–NHSiH₃", "ωB97M-V": 39.2, "PBE0-D3(BJ)": 39.2, "r²SCAN-D4": 33.5, "LC-ωPBE-D3(BJ)": 42.8, "CCSD(T)": 43.5, "ωB97M-V in C-PCM": 38.9}], "agreement": {"margin": 4.0, "all methods": {"on_each_member's_sign": {"agree": 2, "disagree": 0}, "on_each_pair's_order": {"agree": 1, "disagree": 0}}, "PBE0-D3(BJ) against ωB97M-V": {"on_each_member's_sign": {"agree": 2, "disagree": 0}, "on_each_pair's_order": {"agree": 1, "disagree": 0}, "mean_difference": 0.45, "mean_absolute_difference_as_percent_of_the_mean_size": 0.7, "mean_absolute_difference_in_changes_between_members_as_percent_of_their_mean_size": 2.1}, "r²SCAN-D4 against ωB97M-V": {"on_each_member's_sign": {"agree": 2, "disagree": 0}, "on_each_pair's_order": {"agree": 1, "disagree": 0}, "mean_difference": -5.9, "mean_absolute_difference_as_percent_of_the_mean_size": 9.8, "mean_absolute_difference_in_changes_between_members_as_percent_of_their_mean_size": 0.9}, "LC-ωPBE-D3(BJ) against ωB97M-V": {"on_each_member's_sign": {"agree": 2, "disagree": 0}, "on_each_pair's_order": {"agree": 1, "disagree": 0}, "mean_difference": 4.6, "mean_absolute_difference_as_percent_of_the_mean_size": 7.6, "mean_absolute_difference_in_changes_between_members_as_percent_of_their_mean_size": 4.7}, "ωB97M-V in C-PCM against ωB97M-V": {"on_each_member's_sign": {"agree": 2, "disagree": 0}, "on_each_pair's_order": {"agree": 1, "disagree": 0}, "mean_difference": 0.6, "mean_absolute_difference_as_percent_of_the_mean_size": 1.5, "mean_absolute_difference_in_changes_between_members_as_percent_of_their_mean_size": 4.3}}}]}